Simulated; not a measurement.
{"property": "nucleation of a metal on a surface: a small cluster, flat against heaped", "metal": "Ag", "atoms": 2, "substrate": "Ru(0001)", "series": ["Ag clusters on Ru(0001), by the number of atoms", "Clusters of 2 atoms on Ru(0001), by the metal", "Clusters of 2 Ag atoms, by the substrate"], "slab": "The slab was cut from the bulk crystal, and its lowest 32 atoms are held. Its cell has 64 atoms.", "method": "Plane-wave PAW DFT, with a dipole correction, a 3×3 k-mesh and 0.15 eV of Gaussian smearing, from which the energies are extrapolated to none. r²SCAN+rVV10 (cutoff 450 eV) chose the structures. RPBE (420 eV) and PBEsol (420 eV) relaxed those again wherever they give a value, with no wider search. Each of these has its own lattice constant, with r²SCAN+rVV10's c/a. In the DFT code each final energy had a search for lower electronic states with collinear spins, which doesn't try every magnetic order. There is no spin–orbit, zero-point or thermal term, and no vibrations were calculated. The free atom is in each method's lowest state, which needn't be the real atom's.", "search": "The learned potentials PET-MAD-S v1.6.0 and PET-OMat-S v1.0.0 (with D3) relaxed 200 random, grown and altered starts, and any that split or came within 4.3 Å of its periodic image was dropped. r²SCAN+rVV10 at 450 eV on a 2×2 k-mesh shifted off Γ began to relax 4 of their low structures, and went on with 4, of which 2 had the full settings. A potential also chose some of the relaxations' steps, but every structure here ends on DFT's own forces (at most 0.06 eV/Å, or 0.08 in the other relaxed methods).", "definitions": "A cluster is heaped if an atom sits on top of others, or stands over 1.2 Å above one and clearly further from the slab, so an upright one counts. Any other is called flat, and can be tilted, puckered or even three-dimensional. Either may be a saddle. One under which a bond of the slab has parted counts apart, as reacted. Reactions, alloying and defects weren't searched for. But for their difference, the energies are of the lower of flat and heaped, and a positive binding is a gain.", "known_errors": "This method missed our own marks against measurements. In r²SCAN+rVV10, dimers' binding on metals had a median error of 47% (0.09 eV; always guessing the measured median gives 34%), too strong in 6 of 14, with the right sign in 10 of 11 changes over 0.1 eV. Lone atoms' binding, nearly all on metals, had a median error of 26% (0.53 eV; always guessing the measured median gives 15%), too strong in 21 of 26, with the right sign in 48 of 62 changes over 0.1 eV. Whether the flat cluster of six is the lower gave the observed wetting in 50 of 59 pairs, and wrongly said 'wets' in 9 and 'does not wet' in 0, while guessing that metals alone are wetted gets 50. No nitride, silica or passivated face was among these. A search of twice the effort from another seed, on 25 random pairs of this sort, ended over 0.1 eV lower for 8 of 129 structures and as much higher for 1 (by at most 1.2 eV, or 11% of that one's binding against free atoms). It found 6 forms that the first hadn't, and missed 3. With a denser mesh (and a metal one layer thicker) or a wider sheet, the binding per atom of 12 clusters of four against free atoms moved by at most 0.09 eV (2%). Heaped less flat moved by at most 0.11 eV (10% of its mean size), but for one case whose new search missed the lowest heap, by 2.0 eV.", "doubts": ["Some of these results are doubtful; see the notes after them."], "energies_eV": {"binding per atom, against lone adatoms": {"r²SCAN+rVV10": 0.06, "RPBE": 0.01, "PBEsol": 0.06}, "binding of the last atom, against a lone adatom": {"r²SCAN+rVV10": 0.12, "RPBE": 0.03, "PBEsol": 0.12}, "energy per atom over the bulk metal": {"r²SCAN+rVV10": 0.1, "RPBE": -0.14, "PBEsol": 0.07}, "binding per atom, against free atoms": {"r²SCAN+rVV10": 3.07, "RPBE": 2.16, "PBEsol": 3.02}}, "agreement_on_the_sign": {"binding per atom, against lone adatoms": "too close to tell, as a value is within 0.04 eV of zero"}, "forms_not_found": {"heaped": "Of the heaped structures that r²SCAN+rVV10 followed, 1 became flat."}, "structures_in_r²SCAN+rVV10": {"surface_cell_ang": [[10.79, 0.0], [5.39, 9.34]], "flat": {"shape": "a line", "raised_atoms": 0, "distances_between_neighbours_ang": [2.82], "each_atom's_nearest_in_the_slab_ang": ["Ru 2.74, Ru 2.74, Ru 2.77", "Ru 2.74, Ru 2.74, Ru 2.78"], "heights_over_the_clean_slab's_highest_atom_but_H_ang": [2.25, 2.25], "largest_move_of_a_slab_atom_but_H_ang": 0.03, "bader_charge_e": 0.03, "atoms'_Hirshfeld_moments_muB": [0.0, 0.0], "moment_of_the_cell_muB": 0.0, "work_function_eV": 4.41, "binding_within_the_cluster_lifted_off_and_frozen_eV": 1.57, "binding_of_that_frozen_cluster_to_the_slab_eV": 4.57, "distance_to_its_periodic_image_ang": 8.0, "atoms_from_its_middle_ang": ["Ag -0.71 -1.22 0.00", "Ag 0.71 1.22 0.00"], "nearest_slab_atoms_ang": ["Ru 2.02 0.39 -2.25", "Ru -2.07 -1.95 -2.26", "Ru 0.65 2.76 -2.26", "Ru 0.67 -1.95 -2.25", "Ru -0.71 0.41 -2.24"]}}, "lone_adatom": {"binding_against_the_free_atom_eV": {"r²SCAN+rVV10": 3.01, "RPBE": 2.14, "PBEsol": 2.95}, "in_r²SCAN+rVV10": {"each_atom's_nearest_in_the_slab_ang": ["Ru 2.73, Ru 2.73, Ru 2.73"], "heights_over_the_clean_slab's_highest_atom_but_H_ang": [2.23], "largest_move_of_a_slab_atom_but_H_ang": 0.02, "bader_charge_e": 0.04, "atoms'_Hirshfeld_moments_muB": [0.0], "moment_of_the_cell_muB": 0.0, "work_function_eV": 4.66}}, "free_atom's_unpaired_electrons": {"r²SCAN+rVV10": 1.0, "RPBE": 1.0, "PBEsol": 1.0}, "bulk_metal_cohesive_energy_eV": {"r²SCAN+rVV10": 3.17, "RPBE": 2.02, "PBEsol": 3.09}, "clean_slab_in_r²SCAN+rVV10": {"work_function_eV": 5.15}, "notes_on_the_results": {"doubts": ["The program questioned the state or energy of the lone adatom in r²SCAN+rVV10 (unconfirmed_nonmagnetic_state) and the flat cluster in r²SCAN+rVV10 (unconfirmed_nonmagnetic_state)."]}, "run_times": ["search for a cluster's structures on the learned potential PET-MAD-S v1.6.0, 2 runs (65 to 66 atoms): 99 to 269 s each on 8 vCPUs (AMD EPYC).", "search for a cluster's structures on the learned potential PET-OMat-S v1.0.0, 2 runs (65 to 66 atoms): 102 to 110 s each on 8 vCPUs (AMD EPYC, Intel Xeon).", "r²SCAN+rVV10 points of a first look at a cluster (first steps chosen on PET-MAD-S v1.6.0, corrected to them), in the DFT code, 4 runs (65 to 66 atoms): 61 to 70 s each on 8 vCPUs (AMD EPYC).", "r²SCAN+rVV10 points of a first look at a cluster (first steps chosen on PET-OMat-S v1.0.0, corrected to them), in the DFT code, 2 runs (66 atoms): 80 to 85 s each on 8 vCPUs (AMD EPYC).", "r²SCAN+rVV10 points that relax a cluster (first steps chosen on PET-OMat-S v1.0.0, corrected to them), in the DFT code (66 atoms): 190 s on 8 vCPUs (AMD EPYC).", "r²SCAN+rVV10 points that relax a cluster, with the search for lower states (first steps chosen on PET-OMat-S v1.0.0, corrected to them), in the DFT code (66 atoms): 1,605 s on 16 vCPUs (AMD EPYC).", "r²SCAN+rVV10 points that relax a cluster, with the search for lower states (first steps chosen on PET-MAD-S v1.6.0, corrected to them), in the DFT code, 3 runs (65 to 66 atoms): 883 to 958 s each on 16 vCPUs (AMD EPYC).", "RPBE points that relax a cluster, with the search for lower states (first steps chosen on PET-OMat-S v1.0.0, corrected to them), in the DFT code (66 atoms): 439 s on 16 vCPUs (AMD EPYC).", "PBEsol points that relax a cluster, with the search for lower states (first steps chosen on PET-OMat-S v1.0.0, corrected to them), in the DFT code (66 atoms): 298 s on 16 vCPUs (AMD EPYC).", "r²SCAN+rVV10 single points of a cluster lifted off its slab, with the search for lower states, in the DFT code (2 atoms): 53 s on 8 vCPUs (AMD EPYC).", "r²SCAN+rVV10 relaxation of a bulk metal in the DFT code, 2 runs (1 to 2 atoms): 8 to 12 s each on 8 vCPUs (AMD EPYC).", "r²SCAN+rVV10 relaxation of a clean slab (64 atoms): 989 s on 16 vCPUs (AMD EPYC).", "test of whether clusters break a slab's bonds, on the learned potential PET-MAD-S v1.6.0 (68 atoms): 119 s on 4 vCPUs (AMD EPYC).", "test of whether clusters break a slab's bonds, on the learned potential PET-OMat-S v1.0.0 (68 atoms): 44 s on 4 vCPUs (AMD EPYC).", "RPBE relaxation of a bulk metal in the DFT code, 2 runs (1 to 2 atoms): 8 s each on 8 vCPUs (AMD EPYC).", "RPBE relaxation of a clean slab, 2 runs (64 atoms): 16 to 204 s each on 16 vCPUs (AMD EPYC).", "RPBE points that relax a cluster, with the search for lower states (first steps chosen on PET-MAD-S v1.6.0, corrected to them), in the DFT code (65 atoms): 170 s on 16 vCPUs (AMD EPYC).", "PBEsol relaxation of a bulk metal in the DFT code, 2 runs (1 to 2 atoms): 8 s each on 8 vCPUs (AMD EPYC).", "PBEsol relaxation of a clean slab, 2 runs (64 atoms): 16 to 181 s each on 16 vCPUs (AMD EPYC).", "PBEsol points that relax a cluster, with the search for lower states (first steps chosen on PET-MAD-S v1.6.0, corrected to them), in the DFT code (65 atoms): 163 s on 16 vCPUs (AMD EPYC).", "r²SCAN+rVV10 single point of a clean slab, with the search for lower states, in the DFT code (64 atoms): 909 s on 16 vCPUs (AMD EPYC).", "r²SCAN+rVV10 states of a free atom in the DFT code (1 atoms): 28 s on 8 vCPUs (AMD EPYC).", "RPBE single point of a clean slab, with the search for lower states, in the DFT code (64 atoms): 220 s on 16 vCPUs (AMD EPYC).", "RPBE states of a free atom in the DFT code (1 atoms): 10 s on 8 vCPUs (AMD EPYC).", "PBEsol single point of a clean slab, with the search for lower states, in the DFT code (64 atoms): 203 s on 16 vCPUs (AMD EPYC).", "PBEsol states of a free atom in the DFT code (1 atoms): 9 s on 8 vCPUs (AMD EPYC)."]}